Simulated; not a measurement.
{"series": "Al as a solute at steps", "what_changes": "the surface and its step", "about": "These values are gathered from the members' own records, and the series may have further members that aren't given here. A pair of members is compared in the methods that have both. The methods disagree on it if two put it in opposite orders, each by more than any stated margin, and it's otherwise too close to tell if one is within that margin. Signs are counted likewise. A percentage is null where the mean size is within the margin. Agreement between methods doesn't show that they're right.", "quantities": [{"quantity": "the binding to the step, in eV", "methods_and_checks": [{"for": ["the A step (close-packed, with a square microfacet) on Cu(111)", "the B step (close-packed, with a triangular microfacet) on Cu(111)", "the step along [011] on Cu(100)"], "about": "Single points in VASP on PBEsol's structures, each stretched to the method's own bulk lattice, at 0 K and with no reconstruction. The k-mesh is about 1.4 times as dense each way as our usual one. The method missed our check of whether guests gather at steps: r²SCAN+rVV10 matched 27 of 29 observations on our usual k-mesh, but so does always guessing steps. The cell's size is the largest numerical error that we found. In PBEsol tests of guests on Cu, Mo and Ru, terraces about 1.5 times as wide moved the binding by 0.01 to 0.12 eV, which is 5 to 40% of those over 0.1 eV."}, {"for": ["the A step (close-packed, with a square microfacet) on Ru(0001)", "the B step (close-packed, with a triangular microfacet) on Ir(111)", "the B step (close-packed, with a triangular microfacet) on Rh(111)", "the B step (close-packed, with a triangular microfacet) on Ru(0001)", "the step along [1-11] on Mo(110)", "the step along [1-11] on W(110)"], "about": "Single points in VASP on PBEsol's structures, each stretched to the method's own bulk lattice, at 0 K and with no reconstruction. The method missed our check of whether guests gather at steps: r²SCAN+rVV10 matched 27 of 29 observations on our usual k-mesh, but so does always guessing steps. The cell's size is the largest numerical error that we found. In PBEsol tests of guests on Cu, Mo and Ru, terraces about 1.5 times as wide moved the binding by 0.01 to 0.12 eV, which is 5 to 40% of those over 0.1 eV."}, {"for": ["the B step (close-packed, with a triangular microfacet) on fcc Co(111)"], "about": "Single points in VASP on PBEsol's structures, each stretched to the method's own bulk lattice, at 0 K and with no reconstruction. The method missed our check of whether guests gather at steps: r²SCAN+rVV10 matched 27 of 29 observations on our usual k-mesh, but so does always guessing steps. The cell's size is the largest numerical error that we found. In PBEsol tests of guests on Cu, Mo and Ru, terraces about 1.5 times as wide moved the binding by 0.01 to 0.12 eV, which is 5 to 40% of those over 0.1 eV. For cobalt, r²SCAN+rVV10 may be unreliable. Unlike PBEsol, RPBE and the LDA, it puts the fcc crystal below the hcp one in our runs, and its energies of steps on fcc Co(100) are 53 to 71% above PBEsol's."}], "members": [{"member": "the A step (close-packed, with a square microfacet) on Cu(111)", "r²SCAN+rVV10": -0.07, "PBEsol": -0.04, "RPBE": -0.01}, {"member": "the A step (close-packed, with a square microfacet) on Ru(0001)", "r²SCAN+rVV10": 0.12, "PBEsol": 0.16, "RPBE": 0.07}, {"member": "the B step (close-packed, with a triangular microfacet) on Cu(111)", "r²SCAN+rVV10": -0.09, "PBEsol": -0.09, "RPBE": -0.04}, {"member": "the B step (close-packed, with a triangular microfacet) on Ir(111)", "r²SCAN+rVV10": 0.49, "PBEsol": 0.5, "RPBE": 0.37}, {"member": "the B step (close-packed, with a triangular microfacet) on Rh(111)", "note": "This metal is nearly magnetic, and spin wasn't tried, so r²SCAN+rVV10's values may not be of its lowest state.", "r²SCAN+rVV10": 0.19, "PBEsol": 0.21, "RPBE": 0.1}, {"member": "the B step (close-packed, with a triangular microfacet) on Ru(0001)", "r²SCAN+rVV10": 0.08, "PBEsol": 0.11, "RPBE": 0.03}, {"member": "the B step (close-packed, with a triangular microfacet) on fcc Co(111)", "r²SCAN+rVV10": 0.17, "PBEsol": 0.09, "RPBE": 0.05}, {"member": "the step along [011] on Cu(100)", "r²SCAN+rVV10": 0.04, "PBEsol": 0.06, "RPBE": 0.12}, {"member": "the step along [1-11] on Mo(110)", "r²SCAN+rVV10": 0.1, "PBEsol": 0.09, "RPBE": 0.05}, {"member": "the step along [1-11] on W(110)", "r²SCAN+rVV10": 0.23, "PBEsol": 0.21, "RPBE": 0.17}], "agreement": {"margin": 0.05, "all methods": {"on_each_member's_sign": {"agree": 4, "disagree": 0, "too_close_to_tell": 6}, "on_each_pair's_order": {"agree": 26, "disagree": 2, "too_close_to_tell": 17}}, "PBEsol against r²SCAN+rVV10": {"on_each_member's_sign": {"agree": 8, "disagree": 0, "too_close_to_tell": 2}, "on_each_pair's_order": {"agree": 31, "disagree": 0, "too_close_to_tell": 14}, "mean_difference": 0.004, "mean_absolute_difference_as_percent_of_the_mean_size": 16.5, "mean_absolute_difference_in_changes_between_members_as_percent_of_their_mean_size": 20.3}, "RPBE against r²SCAN+rVV10": {"on_each_member's_sign": {"agree": 4, "disagree": 0, "too_close_to_tell": 6}, "on_each_pair's_order": {"agree": 27, "disagree": 2, "too_close_to_tell": 16}, "mean_difference": -0.035, "mean_absolute_difference_as_percent_of_the_mean_size": 46.2, "mean_absolute_difference_in_changes_between_members_as_percent_of_their_mean_size": 45.3}}}, {"quantity": "the energy in the edge, relative to that in the terrace, in eV", "methods_and_checks": [{"for": ["the A step (close-packed, with a square microfacet) on Cu(111)", "the B step (close-packed, with a triangular microfacet) on Cu(111)", "the step along [011] on Cu(100)"], "about": "Single points in VASP on PBEsol's structures, each stretched to the method's own bulk lattice, at 0 K and with no reconstruction. The k-mesh is about 1.4 times as dense each way as our usual one. The method missed our check of whether guests gather at steps: r²SCAN+rVV10 matched 27 of 29 observations on our usual k-mesh, but so does always guessing steps. The cell's size is the largest numerical error that we found. In PBEsol tests of guests on Cu, Mo and Ru, terraces about 1.5 times as wide moved the binding by 0.01 to 0.12 eV, which is 5 to 40% of those over 0.1 eV."}, {"for": ["the A step (close-packed, with a square microfacet) on Ru(0001)", "the B step (close-packed, with a triangular microfacet) on Ir(111)", "the B step (close-packed, with a triangular microfacet) on Rh(111)", "the B step (close-packed, with a triangular microfacet) on Ru(0001)", "the step along [1-11] on Mo(110)", "the step along [1-11] on W(110)"], "about": "Single points in VASP on PBEsol's structures, each stretched to the method's own bulk lattice, at 0 K and with no reconstruction. The method missed our check of whether guests gather at steps: r²SCAN+rVV10 matched 27 of 29 observations on our usual k-mesh, but so does always guessing steps. The cell's size is the largest numerical error that we found. In PBEsol tests of guests on Cu, Mo and Ru, terraces about 1.5 times as wide moved the binding by 0.01 to 0.12 eV, which is 5 to 40% of those over 0.1 eV."}, {"for": ["the B step (close-packed, with a triangular microfacet) on fcc Co(111)"], "about": "Single points in VASP on PBEsol's structures, each stretched to the method's own bulk lattice, at 0 K and with no reconstruction. The method missed our check of whether guests gather at steps: r²SCAN+rVV10 matched 27 of 29 observations on our usual k-mesh, but so does always guessing steps. The cell's size is the largest numerical error that we found. In PBEsol tests of guests on Cu, Mo and Ru, terraces about 1.5 times as wide moved the binding by 0.01 to 0.12 eV, which is 5 to 40% of those over 0.1 eV. For cobalt, r²SCAN+rVV10 may be unreliable. Unlike PBEsol, RPBE and the LDA, it puts the fcc crystal below the hcp one in our runs, and its energies of steps on fcc Co(100) are 53 to 71% above PBEsol's."}], "members": [{"member": "the A step (close-packed, with a square microfacet) on Cu(111)", "r²SCAN+rVV10": 0.11, "PBEsol": 0.11, "RPBE": 0.16}, {"member": "the A step (close-packed, with a square microfacet) on Ru(0001)", "r²SCAN+rVV10": -0.12, "PBEsol": -0.16, "RPBE": -0.07}, {"member": "the B step (close-packed, with a triangular microfacet) on Cu(111)", "r²SCAN+rVV10": 0.09, "PBEsol": 0.09, "RPBE": 0.16}, {"member": "the B step (close-packed, with a triangular microfacet) on Ir(111)", "r²SCAN+rVV10": -0.49, "PBEsol": -0.5, "RPBE": -0.37}, {"member": "the B step (close-packed, with a triangular microfacet) on Rh(111)", "note": "This metal is nearly magnetic, and spin wasn't tried, so r²SCAN+rVV10's values may not be of its lowest state.", "r²SCAN+rVV10": -0.19, "PBEsol": -0.21, "RPBE": -0.1}, {"member": "the B step (close-packed, with a triangular microfacet) on Ru(0001)", "r²SCAN+rVV10": -0.08, "PBEsol": -0.11, "RPBE": -0.03}, {"member": "the B step (close-packed, with a triangular microfacet) on fcc Co(111)", "r²SCAN+rVV10": -0.17, "PBEsol": -0.09, "RPBE": -0.05}, {"member": "the step along [011] on Cu(100)", "r²SCAN+rVV10": -0.01, "PBEsol": 0.01, "RPBE": 0.03}, {"member": "the step along [1-11] on Mo(110)", "r²SCAN+rVV10": -0.1, "PBEsol": -0.09, "RPBE": -0.05}, {"member": "the step along [1-11] on W(110)", "r²SCAN+rVV10": -0.23, "PBEsol": -0.21, "RPBE": -0.17}], "agreement": {"margin": 0.05, "all methods": {"on_each_member's_sign": {"agree": 6, "disagree": 0, "too_close_to_tell": 4}, "on_each_pair's_order": {"agree": 33, "disagree": 0, "too_close_to_tell": 12}}, "PBEsol against r²SCAN+rVV10": {"on_each_member's_sign": {"agree": 9, "disagree": 0, "too_close_to_tell": 1}, "on_each_pair's_order": {"agree": 34, "disagree": 0, "too_close_to_tell": 11}, "mean_difference": 0.003, "mean_absolute_difference_as_percent_of_the_mean_size": 14.5, "mean_absolute_difference_in_changes_between_members_as_percent_of_their_mean_size": 19.1}, "RPBE against r²SCAN+rVV10": {"on_each_member's_sign": {"agree": 6, "disagree": 0, "too_close_to_tell": 4}, "on_each_pair's_order": {"agree": 34, "disagree": 0, "too_close_to_tell": 11}, "mean_difference": 0.07, "mean_absolute_difference_as_percent_of_the_mean_size": 44.0, "mean_absolute_difference_in_changes_between_members_as_percent_of_their_mean_size": 16.8}}}, {"quantity": "the energy in the foot, relative to that in the terrace, in eV", "methods_and_checks": [{"for": ["the A step (close-packed, with a square microfacet) on Cu(111)", "the B step (close-packed, with a triangular microfacet) on Cu(111)", "the step along [011] on Cu(100)"], "about": "Single points in VASP on PBEsol's structures, each stretched to the method's own bulk lattice, at 0 K and with no reconstruction. The k-mesh is about 1.4 times as dense each way as our usual one. The method missed our check of whether guests gather at steps: r²SCAN+rVV10 matched 27 of 29 observations on our usual k-mesh, but so does always guessing steps. The cell's size is the largest numerical error that we found. In PBEsol tests of guests on Cu, Mo and Ru, terraces about 1.5 times as wide moved the binding by 0.01 to 0.12 eV, which is 5 to 40% of those over 0.1 eV."}, {"for": ["the A step (close-packed, with a square microfacet) on Ru(0001)", "the B step (close-packed, with a triangular microfacet) on Ir(111)", "the B step (close-packed, with a triangular microfacet) on Rh(111)", "the B step (close-packed, with a triangular microfacet) on Ru(0001)", "the step along [1-11] on Mo(110)", "the step along [1-11] on W(110)"], "about": "Single points in VASP on PBEsol's structures, each stretched to the method's own bulk lattice, at 0 K and with no reconstruction. The method missed our check of whether guests gather at steps: r²SCAN+rVV10 matched 27 of 29 observations on our usual k-mesh, but so does always guessing steps. The cell's size is the largest numerical error that we found. In PBEsol tests of guests on Cu, Mo and Ru, terraces about 1.5 times as wide moved the binding by 0.01 to 0.12 eV, which is 5 to 40% of those over 0.1 eV."}, {"for": ["the B step (close-packed, with a triangular microfacet) on fcc Co(111)"], "about": "Single points in VASP on PBEsol's structures, each stretched to the method's own bulk lattice, at 0 K and with no reconstruction. The method missed our check of whether guests gather at steps: r²SCAN+rVV10 matched 27 of 29 observations on our usual k-mesh, but so does always guessing steps. The cell's size is the largest numerical error that we found. In PBEsol tests of guests on Cu, Mo and Ru, terraces about 1.5 times as wide moved the binding by 0.01 to 0.12 eV, which is 5 to 40% of those over 0.1 eV. For cobalt, r²SCAN+rVV10 may be unreliable. Unlike PBEsol, RPBE and the LDA, it puts the fcc crystal below the hcp one in our runs, and its energies of steps on fcc Co(100) are 53 to 71% above PBEsol's."}], "members": [{"member": "the A step (close-packed, with a square microfacet) on Cu(111)", "r²SCAN+rVV10": 0.07, "PBEsol": 0.04, "RPBE": 0.01}, {"member": "the A step (close-packed, with a square microfacet) on Ru(0001)", "r²SCAN+rVV10": 0.42, "PBEsol": 0.42, "RPBE": 0.32}, {"member": "the B step (close-packed, with a triangular microfacet) on Cu(111)", "r²SCAN+rVV10": 0.16, "PBEsol": 0.13, "RPBE": 0.04}, {"member": "the B step (close-packed, with a triangular microfacet) on Ir(111)", "r²SCAN+rVV10": 0.42, "PBEsol": 0.47, "RPBE": 0.32}, {"member": "the B step (close-packed, with a triangular microfacet) on Rh(111)", "note": "This metal is nearly magnetic, and spin wasn't tried, so r²SCAN+rVV10's values may not be of its lowest state.", "r²SCAN+rVV10": 0.18, "PBEsol": 0.23, "RPBE": 0.08}, {"member": "the B step (close-packed, with a triangular microfacet) on Ru(0001)", "r²SCAN+rVV10": 0.71, "PBEsol": 0.74, "RPBE": 0.57}, {"member": "the B step (close-packed, with a triangular microfacet) on fcc Co(111)", "r²SCAN+rVV10": 0.49, "PBEsol": 0.47, "RPBE": 0.34}, {"member": "the step along [011] on Cu(100)", "r²SCAN+rVV10": -0.04, "PBEsol": -0.06, "RPBE": -0.12}, {"member": "the step along [1-11] on Mo(110)", "r²SCAN+rVV10": 0.7, "PBEsol": 0.66, "RPBE": 0.6}, {"member": "the step along [1-11] on W(110)", "r²SCAN+rVV10": 0.92, "PBEsol": 0.88, "RPBE": 0.82}], "agreement": {"margin": 0.05, "all methods": {"on_each_member's_sign": {"agree": 7, "disagree": 0, "too_close_to_tell": 3}, "on_each_pair's_order": {"agree": 39, "disagree": 0, "too_close_to_tell": 6}}, "PBEsol against r²SCAN+rVV10": {"on_each_member's_sign": {"agree": 8, "disagree": 0, "too_close_to_tell": 2}, "on_each_pair's_order": {"agree": 40, "disagree": 0, "too_close_to_tell": 5}, "mean_difference": -0.005, "mean_absolute_difference_as_percent_of_the_mean_size": 7.5, "mean_absolute_difference_in_changes_between_members_as_percent_of_their_mean_size": 10.9}, "RPBE against r²SCAN+rVV10": {"on_each_member's_sign": {"agree": 7, "disagree": 0, "too_close_to_tell": 3}, "on_each_pair's_order": {"agree": 39, "disagree": 0, "too_close_to_tell": 6}, "mean_difference": -0.105, "mean_absolute_difference_as_percent_of_the_mean_size": 25.5, "mean_absolute_difference_in_changes_between_members_as_percent_of_their_mean_size": 7.9}}}, {"quantity": "the energy added against the step, relative to that in the terrace, in eV", "methods_and_checks": [{"for": ["the A step (close-packed, with a square microfacet) on Cu(111)", "the B step (close-packed, with a triangular microfacet) on Cu(111)", "the step along [011] on Cu(100)"], "about": "Single points in VASP on PBEsol's structures, each stretched to the method's own bulk lattice, at 0 K and with no reconstruction. The k-mesh is about 1.4 times as dense each way as our usual one. The method missed our check of whether guests gather at steps: r²SCAN+rVV10 matched 27 of 29 observations on our usual k-mesh, but so does always guessing steps. The cell's size is the largest numerical error that we found. In PBEsol tests of guests on Cu, Mo and Ru, terraces about 1.5 times as wide moved the binding by 0.01 to 0.12 eV, which is 5 to 40% of those over 0.1 eV."}, {"for": ["the A step (close-packed, with a square microfacet) on Ru(0001)", "the B step (close-packed, with a triangular microfacet) on Ir(111)", "the B step (close-packed, with a triangular microfacet) on Rh(111)", "the B step (close-packed, with a triangular microfacet) on Ru(0001)", "the step along [1-11] on Mo(110)", "the step along [1-11] on W(110)"], "about": "Single points in VASP on PBEsol's structures, each stretched to the method's own bulk lattice, at 0 K and with no reconstruction. The method missed our check of whether guests gather at steps: r²SCAN+rVV10 matched 27 of 29 observations on our usual k-mesh, but so does always guessing steps. The cell's size is the largest numerical error that we found. In PBEsol tests of guests on Cu, Mo and Ru, terraces about 1.5 times as wide moved the binding by 0.01 to 0.12 eV, which is 5 to 40% of those over 0.1 eV."}, {"for": ["the B step (close-packed, with a triangular microfacet) on fcc Co(111)"], "about": "Single points in VASP on PBEsol's structures, each stretched to the method's own bulk lattice, at 0 K and with no reconstruction. The method missed our check of whether guests gather at steps: r²SCAN+rVV10 matched 27 of 29 observations on our usual k-mesh, but so does always guessing steps. The cell's size is the largest numerical error that we found. In PBEsol tests of guests on Cu, Mo and Ru, terraces about 1.5 times as wide moved the binding by 0.01 to 0.12 eV, which is 5 to 40% of those over 0.1 eV. For cobalt, r²SCAN+rVV10 may be unreliable. Unlike PBEsol, RPBE and the LDA, it puts the fcc crystal below the hcp one in our runs, and its energies of steps on fcc Co(100) are 53 to 71% above PBEsol's."}], "members": [{"member": "the A step (close-packed, with a square microfacet) on Cu(111)", "r²SCAN+rVV10": 0.48, "PBEsol": 0.48, "RPBE": 0.52}, {"member": "the A step (close-packed, with a square microfacet) on Ru(0001)", "r²SCAN+rVV10": 0.05, "PBEsol": 0.01, "RPBE": 0.12}, {"member": "the B step (close-packed, with a triangular microfacet) on Cu(111)", "r²SCAN+rVV10": 0.54, "PBEsol": 0.53, "RPBE": 0.59}, {"member": "the B step (close-packed, with a triangular microfacet) on Ir(111)", "r²SCAN+rVV10": 0.0, "PBEsol": -0.06, "RPBE": 0.1}, {"member": "the B step (close-packed, with a triangular microfacet) on Rh(111)", "note": "This metal is nearly magnetic, and spin wasn't tried, so r²SCAN+rVV10's values may not be of its lowest state.", "r²SCAN+rVV10": 0.32, "PBEsol": 0.27, "RPBE": 0.39}, {"member": "the B step (close-packed, with a triangular microfacet) on Ru(0001)", "r²SCAN+rVV10": 0.47, "PBEsol": 0.38, "RPBE": 0.47}, {"member": "the B step (close-packed, with a triangular microfacet) on fcc Co(111)", "r²SCAN+rVV10": 0.23, "PBEsol": 0.38, "RPBE": 0.42}, {"member": "the step along [011] on Cu(100)", "r²SCAN+rVV10": 0.35, "PBEsol": 0.36, "RPBE": 0.36}, {"member": "the step along [1-11] on Mo(110)", "r²SCAN+rVV10": 0.26, "PBEsol": 0.23, "RPBE": 0.29}, {"member": "the step along [1-11] on W(110)", "r²SCAN+rVV10": -0.11, "PBEsol": -0.12, "RPBE": -0.06}], "agreement": {"margin": 0.05, "all methods": {"on_each_member's_sign": {"agree": 8, "disagree": 1, "too_close_to_tell": 1}, "on_each_pair's_order": {"agree": 35, "disagree": 2, "too_close_to_tell": 8}}, "PBEsol against r²SCAN+rVV10": {"on_each_member's_sign": {"agree": 8, "disagree": 0, "too_close_to_tell": 2}, "on_each_pair's_order": {"agree": 35, "disagree": 1, "too_close_to_tell": 9}, "mean_difference": -0.013, "mean_absolute_difference_as_percent_of_the_mean_size": 16.0, "mean_absolute_difference_in_changes_between_members_as_percent_of_their_mean_size": 25.7}, "RPBE against r²SCAN+rVV10": {"on_each_member's_sign": {"agree": 8, "disagree": 0, "too_close_to_tell": 2}, "on_each_pair's_order": {"agree": 38, "disagree": 1, "too_close_to_tell": 6}, "mean_difference": 0.061, "mean_absolute_difference_as_percent_of_the_mean_size": 21.7, "mean_absolute_difference_in_changes_between_members_as_percent_of_their_mean_size": 22.4}}}, {"quantity": "the energy added on the terrace, relative to that in the terrace, in eV", "methods_and_checks": [{"for": ["the A step (close-packed, with a square microfacet) on Cu(111)", "the B step (close-packed, with a triangular microfacet) on Cu(111)", "the step along [011] on Cu(100)"], "about": "Single points in VASP on PBEsol's structures, each stretched to the method's own bulk lattice, at 0 K and with no reconstruction. The k-mesh is about 1.4 times as dense each way as our usual one. The method missed our check of whether guests gather at steps: r²SCAN+rVV10 matched 27 of 29 observations on our usual k-mesh, but so does always guessing steps. The cell's size is the largest numerical error that we found. In PBEsol tests of guests on Cu, Mo and Ru, terraces about 1.5 times as wide moved the binding by 0.01 to 0.12 eV, which is 5 to 40% of those over 0.1 eV."}, {"for": ["the A step (close-packed, with a square microfacet) on Ru(0001)", "the B step (close-packed, with a triangular microfacet) on Ir(111)", "the B step (close-packed, with a triangular microfacet) on Rh(111)", "the B step (close-packed, with a triangular microfacet) on Ru(0001)", "the step along [1-11] on Mo(110)", "the step along [1-11] on W(110)"], "about": "Single points in VASP on PBEsol's structures, each stretched to the method's own bulk lattice, at 0 K and with no reconstruction. The method missed our check of whether guests gather at steps: r²SCAN+rVV10 matched 27 of 29 observations on our usual k-mesh, but so does always guessing steps. The cell's size is the largest numerical error that we found. In PBEsol tests of guests on Cu, Mo and Ru, terraces about 1.5 times as wide moved the binding by 0.01 to 0.12 eV, which is 5 to 40% of those over 0.1 eV."}, {"for": ["the B step (close-packed, with a triangular microfacet) on fcc Co(111)"], "about": "Single points in VASP on PBEsol's structures, each stretched to the method's own bulk lattice, at 0 K and with no reconstruction. The method missed our check of whether guests gather at steps: r²SCAN+rVV10 matched 27 of 29 observations on our usual k-mesh, but so does always guessing steps. The cell's size is the largest numerical error that we found. In PBEsol tests of guests on Cu, Mo and Ru, terraces about 1.5 times as wide moved the binding by 0.01 to 0.12 eV, which is 5 to 40% of those over 0.1 eV. For cobalt, r²SCAN+rVV10 may be unreliable. Unlike PBEsol, RPBE and the LDA, it puts the fcc crystal below the hcp one in our runs, and its energies of steps on fcc Co(100) are 53 to 71% above PBEsol's."}], "members": [{"member": "the A step (close-packed, with a square microfacet) on Cu(111)", "r²SCAN+rVV10": 1.33, "PBEsol": 1.33, "RPBE": 1.24}, {"member": "the A step (close-packed, with a square microfacet) on Ru(0001)", "r²SCAN+rVV10": 1.26, "PBEsol": 1.22, "RPBE": 1.21}, {"member": "the B step (close-packed, with a triangular microfacet) on Cu(111)", "r²SCAN+rVV10": 1.34, "PBEsol": 1.34, "RPBE": 1.27}, {"member": "the B step (close-packed, with a triangular microfacet) on Ir(111)", "r²SCAN+rVV10": 0.86, "PBEsol": 0.84, "RPBE": 0.84}, {"member": "the B step (close-packed, with a triangular microfacet) on Rh(111)", "note": "This metal is nearly magnetic, and spin wasn't tried, so r²SCAN+rVV10's values may not be of its lowest state.", "r²SCAN+rVV10": 1.2, "PBEsol": 1.2, "RPBE": 1.19}, {"member": "the B step (close-packed, with a triangular microfacet) on Ru(0001)", "r²SCAN+rVV10": 1.26, "PBEsol": 1.22, "RPBE": 1.21}, {"member": "the B step (close-packed, with a triangular microfacet) on fcc Co(111)", "r²SCAN+rVV10": 1.01, "PBEsol": 1.17, "RPBE": 1.08}, {"member": "the step along [011] on Cu(100)", "r²SCAN+rVV10": 0.89, "PBEsol": 0.9, "RPBE": 0.82}, {"member": "the step along [1-11] on Mo(110)", "r²SCAN+rVV10": 1.19, "PBEsol": 1.14, "RPBE": 1.11}, {"member": "the step along [1-11] on W(110)", "r²SCAN+rVV10": 0.78, "PBEsol": 0.76, "RPBE": 0.72}], "agreement": {"margin": 0.05, "all methods": {"on_each_member's_sign": {"agree": 10, "disagree": 0}, "on_each_pair's_order": {"agree": 32, "disagree": 0, "too_close_to_tell": 13}}, "PBEsol against r²SCAN+rVV10": {"on_each_member's_sign": {"agree": 10, "disagree": 0}, "on_each_pair's_order": {"agree": 35, "disagree": 0, "too_close_to_tell": 10}, "mean_difference": 0.0, "mean_absolute_difference_as_percent_of_the_mean_size": 3.1, "mean_absolute_difference_in_changes_between_members_as_percent_of_their_mean_size": 23.0}, "RPBE against r²SCAN+rVV10": {"on_each_member's_sign": {"agree": 10, "disagree": 0}, "on_each_pair's_order": {"agree": 35, "disagree": 0, "too_close_to_tell": 10}, "mean_difference": -0.043, "mean_absolute_difference_as_percent_of_the_mean_size": 5.1, "mean_absolute_difference_in_changes_between_members_as_percent_of_their_mean_size": 20.6}}}]}